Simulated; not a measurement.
{"material": "P6₃/mmc GaSe(0001) on R-3m RbHoSe₂(0001)", "family": "junctions of semiconductors and insulators", "design": {"substrate": "RbHoSe2", "film": "GaSe P6_3/mmc", "fit": 1}, "method": "One abrupt interface between two stoichiometric slabs in vacuum, at 0 K, with the film strained to the substrate. Indices are on the axes of each space group's standard setting. Each crystal was relaxed beforehand in r²SCAN+rVV10 in VASP. The learned potential PET-MAD ranked its faces and endings, and with D3 chose the arrangement, and but for magnetic metals and some other magnets set the film's thinning and inner displacements and each slab's far face, which DFT holds as they are. r²SCAN+rVV10 in our DFT code (PAW, 480 eV, dipole correction) relaxed up to 6 Å on each side of the interface, and the same atoms of each slab alone, for up to three pairs of endings. The values are those of the pair with the highest work of separation less the cost of its two cuts, which is the potential's less what the bare slabs gain in DFT. Band edges are those of the unstrained bulk crystals in HSE06, plus any spin–orbit shift from r²SCAN in VASP, lined up by the atoms' potentials in each slab's middle, and followed to the interface along any field there.", "check_against_measurements": {"summary": "The valence offsets were compared with published measurements on 103 pairs, whatever face was measured, and the conduction offsets on 40, many of them derived from measured gaps. They were 0.91 and 0.93 eV off (root mean square). Half of the valence offsets were within 0.38 eV, but 19 missed by over 1 eV, and the worst by 3.9 eV. Sorted afterwards, those with a face that is said to be made neutral by a partly filled plane, or with a warning of a field, did no better than predicting no change, and those with a gap of over 6 eV were about 1.2 eV off. The work and the dipole are unchecked. About a fifth of the library was added after this comparison: most of its magnets, ordered alloys and semimetals, every crystal of over 24 atoms, and those with Pr, Nd or a noble gas.", "properties": {"valence offset": {"bar": "missed, with a mean error in a change of 0.92 eV, against a bar of 0.35 and 1.76 for predicting no change", "least_change_taken_as_resolved": "0.95 eV"}, "conduction offset": {"bar": "missed, with a mean error in a change of 0.70 eV, against a bar of 0.35 and 1.42 for predicting no change", "least_change_taken_as_resolved": "0.95 eV"}}}, "known_limit": "Where our DFT code holds a lanthanide's 4f shell in the core, it uses pslibrary's PAW files with an added f projector. That projector was set by agreement with VASP, so a repeat in VASP isn't wholly independent.", "warnings": ["The 4f electrons of Ho are held in the core, as for a trivalent atom, by pslibrary's PAW files with an added f projector that was set by agreement with VASP.", "Nothing tests how far the two crystals would react in time, or whether this interface could be grown. Other faces, endings or oxygen contents can give very different values."], "caution": "Some of these results are doubtful; see the notes after them.", "substrate": {"formula": "RbHoSe2", "space_group": "R-3m", "lattice_lengths_A": [4.176, 4.176, 23.696], "face": "(0001)", "cells_in_the_ending": 2, "outer_planes_before_relaxing": "Rb, Se₂ at 2.4 Å", "on_the_relaxed_bare_face": "each element's outermost atom lies at a depth of 0.0 Å for Rb, 2.1 Å for Se and 3.6 Å for Ho", "hse06_gap_eV": 2.56, "r2scan_rvv10_gap_without_spin_orbit_coupling_eV": 2.26, "spin_orbit_coupling_included": true, "bare_ionisation_energy_eV": 1.82, "bare_electron_affinity_eV": -0.75}, "film": {"formula": "GaSe", "space_group": "P6_3/mmc", "lattice_lengths_A": [3.757, 3.757, 16.024], "face": "(0001)", "cells_in_the_ending": 1, "outer_planes_before_relaxing": "Se, Ga at 1.2 Å", "on_the_relaxed_bare_face": "each element's outermost atom lies at a depth of 0.0 Å for Se and 1.2 Å for Ga", "note": "The lattice lengths are the unstrained crystal's, and the bare levels the strained film's.", "hse06_gap_eV": 1.79, "r2scan_rvv10_gap_without_spin_orbit_coupling_eV": 1.41, "spin_orbit_coupling_included": true, "bare_ionisation_energy_eV": 5.34, "bare_electron_affinity_eV": 3.55}, "fit": "8 cells of GaSe(0001) on 6 of RbHoSe₂(0001), with [11-20] along [1-100], in 90.6 Å² and 168 atoms; the film is strained by −3.8% and −3.8% in the plane and +2.5% along its normal", "values": {"valence_offset_eV": -1.6, "conduction_offset_eV": -2.37, "work_of_separation_J_per_m2": 0.19, "shortest_distance_across_A": 3.47, "interface_dipole_eV": 1.92, "alignment": "staggered (type II), with the lower conduction edge in GaSe and the higher valence edge in RbHoSe₂"}, "standard_errors": {"valence_offset_eV": 0.2, "conduction_offset_eV": 0.2, "interface_dipole_eV": 0.2}, "definitions": {"valence_offset_eV": "The film's valence edge less the substrate's.", "conduction_offset_eV": "The film's conduction edge less the substrate's.", "work_of_separation_J_per_m2": "The energy to part the interface into two relaxed slabs, with the film still strained.", "shortest_distance_across_A": "The shortest distance between an atom of the substrate and one of the film.", "interface_dipole_eV": "How far joining raises the film's levels against the substrate's, from where a common vacuum level puts them.", "standard_errors": "Rough allowances for tied endings, a field in a slab, charge in r²SCAN's bands or a semimetal's gap on the k-mesh. They aren't statistical, and leave out the method's own error."}, "search": ["the learned potential PET-MAD, with D3's dispersion, relaxed 32 placings, and has a work of separation of 0.40 J/m² for this one", "RbHoSe₂(0001) is made neutral by a partly filled outer plane, and ends, before relaxing and in 2 cells of its face, in Rb, Se₂ at 2.4 Å", "GaSe ends, before relaxing and in one cell of its face, in Se, Ga at 1.2 Å", "the potential has no spin, and was given Y in place of Ho"], "other_endings": [], "bonding": "shortest distance across 3.47 Å (Se–Rb, the film's atom first); contacts within 1.17 times their covalent radii and 0.7 Å of both atoms' shortest: Se–Rb 5.5 per nm² at 3.47–3.96 Å", "structure": {"cell_A": [[-6.264, -3.617, 0.0], [6.264, -10.85, 0.0], [0.0, 0.0, 61.44]], "symbols": "Rb Se Se Ho Ho Se Se Rb Rb Se Se Ho Ho Se Se Rb Rb Se Se Ho Ho Se Se Rb Rb Se Se Ho Ho Se Se Rb Rb Se Se Ho Ho Se Se Rb Rb Se Se Ho Ho Se Se Rb Rb Se Se Ho Ho Se Se Rb Rb Se Se Ho Ho Se Se Rb Rb Se Se Ho Ho Se Se Rb Se Ga Ga Se Se Ga Ga Se Se Ga Ga Se Se Ga Ga Se Se Ga Ga Se Se Ga Ga Se Se Ga Ga Se Se Ga Ga Se Se Ga Ga Se Se Ga Ga Se Se Ga Ga Se Se Ga Ga Se Se Ga Ga Se Se Ga Ga Se Se Ga Ga Se Se Ga Ga Se Se Ga Ga Se Se Ga Ga Se Se Ga Ga Se Se Ga Ga Se Se Ga Ga Se Se Ga Ga Se Se Ga Ga Se Se Ga Ga Se", "substrate_atoms": 72, "positions_from_the_learned_potential_A": [[-0.02, -7.25, 6.89], [-2.1, -8.45, 9.01], [2.1, -8.43, 9.01], [2.1, -6.02, 10.57], [-0.02, -9.66, 10.58], [-0.0, -7.23, 12.15], [4.18, -7.23, 12.15], [2.09, -8.44, 14.55], [-2.09, -8.44, 14.55], [0.0, -9.64, 16.95], [2.09, -6.03, 16.95], [-2.09, -10.85, 18.5], [0.0, -7.23, 18.5], [2.09, -8.44, 20.05], [-2.09, -8.44, 20.05], [2.09, -6.03, 22.45], [0.0, -9.64, 22.45], [-0.01, -7.23, 24.76], [-2.08, -10.84, 24.76], [-2.1, -8.45, 26.4], [2.1, -8.43, 26.37], [2.11, -6.01, 27.9], [-2.08, -6.03, 27.91], [0.1, -7.18, 30.13], [-2.11, -3.63, 6.89], [-4.19, -4.83, 9.01], [0.01, -4.82, 9.01], [0.01, -2.41, 10.57], [-2.11, -6.04, 10.58], [-2.09, -3.62, 12.15], [2.09, -3.62, 12.15], [0.0, -4.82, 14.55], [-4.18, -4.82, 14.55], [-2.09, -6.03, 16.95], [0.0, -2.41, 16.95], [2.09, -3.62, 18.5], [-2.09, -3.62, 18.5], [-0.0, -4.82, 20.05], [-4.18, -4.82, 20.05], [0.0, -2.41, 22.45], [-2.09, -6.03, 22.45], [-2.11, -3.62, 24.76], [-4.17, -7.22, 24.76], [-4.2, -4.84, 26.4], [0.02, -4.81, 26.37], [-0.01, -2.41, 27.91], [2.06, -13.26, 27.91], [-2.17, -3.62, 30.11], [2.07, -10.86, 6.89], [-0.01, -12.06, 9.01], [-2.08, -1.2, 9.01], [4.19, -9.64, 10.57], [-4.2, -2.42, 10.58], [2.09, -10.85, 12.15], [-0.0, -0.0, 12.15], [4.18, -12.06, 14.55], [0.0, -12.06, 14.55], [2.09, -13.26, 16.95], [4.18, -9.64, 16.95], [6.26, -10.85, 18.5], [2.09, -10.85, 18.5], [-2.09, -1.21, 20.05], [-0.0, -12.06, 20.05], [4.18, -9.64, 22.45], [2.09, -13.26, 22.45], [2.07, -10.85, 24.76], [0.01, -14.46, 24.76], [-0.03, -12.06, 26.4], [4.18, -12.05, 26.37], [4.17, -9.64, 27.9], [0.0, -9.64, 27.92], [2.09, -10.88, 30.14], [-4.32, -5.82, 54.55], [0.9, -4.01, 53.33], [0.91, -4.01, 50.9], [-4.32, -5.82, 49.68], [0.9, -4.02, 46.34], [-4.32, -5.82, 45.12], [-4.31, -5.83, 42.68], [0.91, -4.02, 41.46], [-4.32, -5.82, 38.12], [0.91, -4.02, 36.92], [0.97, -4.02, 34.48], [-4.3, -5.82, 33.19], [1.95, -13.06, 54.55], [-5.36, -4.01, 53.33], [-5.36, -4.01, 50.9], [1.95, -13.05, 49.68], [-5.36, -4.02, 46.34], [1.95, -13.06, 45.12], [1.95, -13.06, 42.68], [-5.36, -4.02, 41.46], [1.95, -13.06, 38.12], [-5.36, -4.01, 36.91], [-5.36, -4.03, 34.46], [1.96, -13.06, 33.2], [-1.18, -4.01, 54.55], [-2.23, -5.82, 53.33], [-2.23, -5.82, 50.9], [-1.18, -4.01, 49.68], [-2.23, -5.82, 46.34], [-1.18, -4.02, 45.12], [-1.18, -4.02, 42.68], [-2.22, -5.83, 41.46], [-1.18, -4.02, 38.12], [-2.23, -5.83, 36.93], [-2.26, -5.83, 34.51], [-1.16, -4.03, 33.32], [5.08, -11.25, 54.55], [-2.23, -2.21, 53.33], [-2.23, -2.2, 50.9], [5.08, -11.25, 49.68], [-2.23, -2.21, 46.34], [5.08, -11.25, 45.12], [5.09, -11.25, 42.68], [-2.22, -2.21, 41.46], [5.08, -11.25, 38.12], [-2.23, -2.2, 36.92], [-2.24, -2.18, 34.49], [5.08, -11.25, 33.21], [-1.18, -11.25, 54.55], [4.04, -9.44, 53.33], [4.04, -9.44, 50.9], [-1.18, -11.25, 49.68], [4.04, -9.44, 46.34], [-1.18, -11.25, 45.12], [-1.18, -11.25, 42.68], [4.04, -9.44, 41.46], [-1.18, -11.25, 38.12], [4.04, -9.44, 36.92], [4.07, -9.44, 34.48], [-1.17, -11.26, 33.19], [-1.18, -7.63, 54.55], [-2.23, -9.44, 53.33], [-2.23, -9.44, 50.9], [-1.18, -7.63, 49.68], [-2.23, -9.44, 46.34], [-1.18, -7.63, 45.12], [-1.18, -7.63, 42.68], [-2.22, -9.44, 41.46], [-1.18, -7.63, 38.12], [-2.23, -9.44, 36.91], [-2.24, -9.49, 34.47], [-1.2, -7.64, 33.29], [1.95, -9.44, 54.55], [0.9, -11.25, 53.33], [0.91, -11.25, 50.9], [1.95, -9.44, 49.68], [0.9, -11.25, 46.34], [1.95, -9.44, 45.12], [1.95, -9.44, 42.68], [0.91, -11.25, 41.46], [1.95, -9.44, 38.12], [0.91, -11.25, 36.92], [0.89, -11.27, 34.48], [1.95, -9.42, 33.29], [1.95, -5.82, 54.55], [0.9, -7.63, 53.33], [0.91, -7.63, 50.9], [1.95, -5.82, 49.68], [0.9, -7.63, 46.34], [1.95, -5.82, 45.12], [1.95, -5.83, 42.68], [0.91, -7.63, 41.46], [1.95, -5.82, 38.12], [0.91, -7.63, 36.93], [0.9, -7.59, 34.5], [1.95, -5.83, 33.19]], "relaxed_positions_A": [[-0.02, -7.25, 6.89], [-2.1, -8.45, 9.01], [2.1, -8.43, 9.01], [2.1, -6.02, 10.57], [-0.02, -9.66, 10.58], [0.0, -7.23, 12.15], [4.18, -7.23, 12.15], [2.09, -8.44, 14.55], [-2.09, -8.44, 14.55], [0.0, -9.64, 16.95], [2.09, -6.03, 16.95], [-2.09, -10.85, 18.5], [0.0, -7.23, 18.5], [2.09, -8.44, 20.05], [-2.09, -8.44, 20.05], [2.09, -6.03, 22.45], [0.0, -9.64, 22.45], [-0.0, -7.23, 24.84], [-2.08, -10.84, 24.83], [-2.1, -8.45, 26.4], [2.11, -8.43, 26.39], [2.11, -6.01, 27.92], [-2.09, -6.04, 27.93], [0.07, -7.2, 30.06], [-2.11, -3.63, 6.89], [-4.19, -4.83, 9.01], [0.01, -4.82, 9.01], [0.01, -2.41, 10.57], [-2.11, -6.04, 10.58], [-2.09, -3.62, 12.15], [2.09, -3.62, 12.15], [0.0, -4.82, 14.55], [-4.18, -4.82, 14.55], [-2.09, -6.03, 16.95], [0.0, -2.41, 16.95], [2.09, -3.62, 18.5], [-2.09, -3.62, 18.5], [0.0, -4.82, 20.05], [-4.18, -4.82, 20.05], [0.0, -2.41, 22.45], [-2.09, -6.03, 22.45], [-2.1, -3.62, 24.84], [-4.17, -7.23, 24.83], [-4.2, -4.84, 26.4], [0.02, -4.81, 26.39], [0.0, -2.41, 27.94], [2.06, -13.27, 27.9], [-2.17, -3.61, 30.04], [2.07, -10.86, 6.89], [-0.01, -12.06, 9.01], [-2.08, -1.2, 9.01], [4.19, -9.64, 10.57], [-4.2, -2.42, 10.58], [2.09, -10.85, 12.15], [0.0, 0.0, 12.15], [4.18, -12.06, 14.55], [0.0, -12.06, 14.55], [2.09, -13.26, 16.95], [4.18, -9.64, 16.95], [6.26, -10.85, 18.5], [2.09, -10.85, 18.5], [-2.09, -1.21, 20.05], [0.0, -12.06, 20.05], [4.18, -9.64, 22.45], [2.09, -13.26, 22.45], [2.08, -10.85, 24.84], [0.0, -14.47, 24.83], [-0.03, -12.06, 26.39], [4.19, -12.04, 26.39], [4.18, -9.64, 27.94], [-0.0, -9.65, 27.93], [2.08, -10.89, 30.06], [-4.31, -5.82, 54.57], [0.91, -4.02, 53.35], [0.91, -4.02, 50.92], [-4.31, -5.82, 49.7], [0.91, -4.02, 46.36], [-4.31, -5.83, 45.14], [-4.31, -5.83, 42.71], [0.91, -4.02, 41.48], [-4.31, -5.83, 38.14], [0.91, -4.02, 36.93], [0.95, -4.01, 34.51], [-4.31, -5.82, 33.24], [1.95, -13.06, 54.57], [-5.36, -4.02, 53.35], [-5.36, -4.02, 50.92], [1.95, -13.06, 49.7], [-5.36, -4.02, 46.36], [1.95, -13.06, 45.14], [1.96, -13.06, 42.71], [-5.35, -4.02, 41.48], [1.95, -13.06, 38.14], [-5.36, -4.02, 36.92], [-5.37, -4.03, 34.48], [1.95, -13.06, 33.27], [-1.18, -4.02, 54.57], [-2.22, -5.83, 53.35], [-2.22, -5.82, 50.92], [-1.18, -4.01, 49.7], [-2.23, -5.83, 46.36], [-1.18, -4.02, 45.14], [-1.18, -4.02, 42.71], [-2.22, -5.83, 41.48], [-1.18, -4.02, 38.14], [-2.23, -5.83, 36.94], [-2.26, -5.83, 34.52], [-1.17, -4.02, 33.33], [5.08, -11.25, 54.57], [-2.22, -2.21, 53.35], [-2.22, -2.21, 50.92], [5.08, -11.25, 49.7], [-2.23, -2.21, 46.36], [5.08, -11.25, 45.14], [5.09, -11.25, 42.71], [-2.22, -2.21, 41.48], [5.08, -11.25, 38.14], [-2.22, -2.21, 36.93], [-2.22, -2.18, 34.51], [5.08, -11.25, 33.24], [-1.18, -11.25, 54.57], [4.04, -9.44, 53.35], [4.04, -9.44, 50.92], [-1.18, -11.25, 49.7], [4.04, -9.44, 46.36], [-1.18, -11.25, 45.14], [-1.18, -11.25, 42.71], [4.04, -9.44, 41.48], [-1.18, -11.25, 38.14], [4.04, -9.44, 36.92], [4.07, -9.44, 34.49], [-1.17, -11.25, 33.24], [-1.18, -7.63, 54.57], [-2.22, -9.44, 53.35], [-2.22, -9.44, 50.92], [-1.18, -7.63, 49.7], [-2.23, -9.44, 46.36], [-1.18, -7.64, 45.14], [-1.18, -7.64, 42.71], [-2.22, -9.44, 41.48], [-1.18, -7.63, 38.14], [-2.22, -9.45, 36.92], [-2.23, -9.48, 34.5], [-1.2, -7.64, 33.32], [1.95, -9.44, 54.57], [0.91, -11.25, 53.35], [0.91, -11.25, 50.92], [1.95, -9.44, 49.7], [0.91, -11.25, 46.36], [1.95, -9.44, 45.14], [1.96, -9.44, 42.71], [0.91, -11.25, 41.48], [1.95, -9.44, 38.14], [0.91, -11.25, 36.93], [0.89, -11.25, 34.5], [1.95, -9.42, 33.3], [1.95, -5.82, 54.57], [0.91, -7.63, 53.35], [0.91, -7.63, 50.92], [1.95, -5.82, 49.7], [0.91, -7.63, 46.36], [1.95, -5.83, 45.14], [1.96, -5.83, 42.71], [0.91, -7.64, 41.48], [1.95, -5.83, 38.14], [0.91, -7.63, 36.94], [0.9, -7.6, 34.52], [1.95, -5.83, 33.25]], "largest_force_eV_per_A": 0.019}, "notes_on_the_results": {"warnings": ["RbHoSe₂'s bare levels, and so the dipole, are those of its partly filled plane, and may be far from a real surface's. So may the line-up, where the crystals hardly bond.", "In r²SCAN's narrower gaps the two crystals' bands overlap, so charge that passes between them may make the offsets too small."]}, "run_times": ["structure search with the learned potential PET-MAD and D3 (168 atoms): 164 s on 16 vCPUs (AMD EPYC).", "r²SCAN+rVV10 potentials and edges of a bulk crystal in our DFT code, 2 runs (4 to 8 atoms): 6 to 7 s each on 16 vCPUs (AMD EPYC, Intel Xeon).", "HSE06 band edges of a bulk crystal in our DFT code (4 atoms): 20 s on 16 vCPUs (AMD EPYC).", "HSE06 band edges of a bulk crystal in our DFT code (8 atoms): 7 s on 16 vCPUs (AMD EPYC).", "r²SCAN+rVV10 relaxation of a slab in our DFT code, 3 runs (72 to 168 atoms): 62 to 1,549 s each on 16 vCPUs (AMD EPYC, Intel Xeon).", "r²SCAN+rVV10 single point of a slab in our DFT code, 3 runs (72 to 168 atoms): 131 to 1,052 s each on 16 vCPUs (AMD EPYC, Intel Xeon)."]}